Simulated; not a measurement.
{"material": "Fm-3m Pd(110) on Pm-3m RbGeI₃(110)", "family": "metals on semiconductors and insulators", "design": {"substrate": "RbGeI3", "film": "Pd", "fit": 1}, "method": "One abrupt interface between two stoichiometric slabs in vacuum, at 0 K, with the film strained to the substrate. Indices are on the axes of each space group's standard setting. Each crystal was relaxed beforehand in r²SCAN+rVV10 in VASP. The learned potential PET-MAD ranked its faces and endings, and with D3 chose the arrangement, and but for magnetic metals and some other magnets set the film's thinning and inner displacements and each slab's far face, which DFT holds as they are. r²SCAN+rVV10 in our DFT code (PAW, 480 eV, dipole correction) relaxed up to 6 Å on each side of the interface, and the same atoms of each slab alone, for up to three pairs of endings. The values are those of the pair with the highest work of separation less the cost of its two cuts, which is the potential's less what the bare slabs gain in DFT. Band edges are those of the unstrained bulk crystals in HSE06, plus any spin–orbit shift from r²SCAN in VASP, lined up by the atoms' potentials in each slab's middle, and followed to the interface along any field there.", "check_against_measurements": {"summary": "The barriers were compared with published measurements on 249 pairs, whatever face was measured and with a pair's two barriers related by its measured gap, and were 0.45 eV off for electrons and 0.53 for holes (root mean square), with the largest misses on wide gaps. Their differences between two substrates under one metal beat predicting none, though for electrons only narrowly without the gaps of over 5 eV, but those between two metals on one substrate didn't: they were 0.44 eV off against 0.38, though 70% of those measured at 0.2 eV or more had the right sign. The works were compared with those of 62 pairs, mostly from liquid drops on ceramics or glass and then raised by 28% (the median by which the solid metals' calculated surface energies exceed their liquids' measured surface tensions), and were 0.76 J/m² too high on average, most of all on nitrides, SiC and diamond, and their differences were worse than predicting none (1.04 against 0.54 J/m²). The dipole is unchecked. Where two metals' barriers were calculated to differ by 0.65 eV or more, the measured difference was typically a third of that, so a ranking of metals is the calculation's, and may not hold in real contacts. The 25 electron barriers that were calculated at 0.6 eV or less, with 1.5 eV or more for holes, were 0.5 eV too low on average. About a fifth of the library was added after this comparison: most of its magnets, ordered alloys and semimetals, every crystal of over 24 atoms, and those with Pr, Nd or a noble gas. Eleven electron barriers with those metals, seven of them Cr's, were then 0.77 eV off, or 0.43 without Cr on BN, which was 2.2 eV too low. Three more were stopped unfinished.", "properties": {"electron barrier": {"bar": "missed, with an error in a change of substrate of 0.63 eV, against a bar of 0.40 and 1.31 for predicting no change", "least_change_taken_as_resolved": "0.65 eV"}, "hole barrier": {"bar": "missed, with an error in a change of substrate of 0.80 eV, against a bar of 0.40 and 1.71 for predicting no change", "least_change_taken_as_resolved": "0.8 eV"}}, "failed": {"a barrier's change between two metals on one substrate": "an error of 0.44 eV, against a bar of 0.40 and 0.38 for predicting no change", "work of separation": "an error in a change of 1.04 J/m², against a bar of 0.45 and 0.54 for predicting no change"}}, "known_limit": "Against measurements of liquid metals on crystals with a gap, this method's works of separation did worse than predicting no change. They are those of ideal, clean faces, and can be many times the measured ones, above all on diamond, SiC and nitrides.", "warnings": ["Nothing tests how far the two crystals would react in time, or whether this interface could be grown. Other faces, endings or oxygen contents can give very different values."], "caution": "Some of these results are doubtful; see the notes after them.", "substrate": {"formula": "RbGeI3", "space_group": "Pm-3m", "lattice_lengths_A": [5.826, 5.826, 5.826], "face": "(110)", "cells_in_the_ending": 1, "outer_planes_before_relaxing": "I, RbGeI at 2.1 Å (the cut goes through a plane of I₂, and leaves it partly filled, with I)", "on_the_relaxed_bare_face": "each element's outermost atom lies at a depth of 0.0 Å for I, 1.4 Å for Ge and 2.1 Å for Rb", "hse06_gap_eV": 0.36, "r2scan_rvv10_gap_without_spin_orbit_coupling_eV": 0.33, "spin_orbit_coupling_included": true, "bare_ionisation_energy_eV": 4.82, "bare_electron_affinity_eV": 4.46}, "film": {"formula": "Pd", "space_group": "Fm-3m", "lattice_lengths_A": [3.897, 3.897, 3.897], "face": "(110)", "cells_in_the_ending": 1, "outer_planes_before_relaxing": "Pd, Pd at 1.4 Å, Pd at 2.8 Å", "note": "The lattice lengths are the unstrained crystal's, and the bare levels the strained film's.", "bare_work_function_eV": 4.89}, "fit": "9 cells of Pd(110) on 2 of RbGeI₃(110), with [1-1-4] along [1-10], in 96.0 Å² and 141 atoms; the film is strained by −0.3% and −0.3% in the plane and +0.6% along its normal", "values": {"electron_barrier_eV": 1.06, "hole_barrier_eV": -0.7, "work_of_separation_J_per_m2": 1.9, "shortest_distance_across_A": 2.38, "interface_dipole_eV": -0.64}, "standard_errors": {"electron_barrier_eV": 0.7, "hole_barrier_eV": 0.7, "interface_dipole_eV": 0.7}, "definitions": {"electron_barrier_eV": "The substrate's conduction edge less the Fermi level.", "hole_barrier_eV": "The Fermi level less the substrate's valence edge.", "work_of_separation_J_per_m2": "The energy to part the interface into two relaxed slabs, with the film still strained.", "shortest_distance_across_A": "The shortest distance between an atom of the substrate and one of the film.", "interface_dipole_eV": "How far joining raises the film's levels against the substrate's, from where a common vacuum level puts them.", "standard_errors": "Rough allowances for tied endings, a field in a slab, charge in r²SCAN's bands or a semimetal's gap on the k-mesh. They aren't statistical, and leave out the method's own error."}, "search": ["the learned potential PET-MAD, with D3's dispersion, relaxed 32 placings, and has a work of separation of 1.91 J/m² for this one", "RbGeI₃ ends, before relaxing and in one cell of its face, in I, RbGeI at 2.1 Å (the cut goes through a plane of I₂, and leaves it partly filled, with I)"], "other_endings": [], "bonding": "shortest distance across 2.38 Å (Pd–Ge, the film's atom first); contacts within 1.17 times their covalent radii and 0.7 Å of both atoms' shortest: Pd–Ge 10.4 per nm² at 2.38–2.73 Å, Pd–I 15.6 per nm² at 2.62–3.03 Å", "structure": {"cell_A": [[0.0, 8.239, 0.0], [-11.652, 0.0, 0.0], [0.0, 0.0, 50.4]], "symbols": "I Rb Ge I I I Rb Ge I I I Rb Ge I I I Rb Ge I I I Rb Ge I I I Rb Ge I I I Rb Ge I I I Rb Ge I I I Rb Ge I I I Rb Ge I I I Rb Ge I I I Rb Ge I I Pd Pd Pd Pd Pd Pd Pd Pd Pd Pd Pd Pd Pd Pd Pd Pd Pd Pd Pd Pd Pd Pd Pd Pd Pd Pd Pd Pd Pd Pd Pd Pd Pd Pd Pd Pd Pd Pd Pd Pd Pd Pd Pd Pd Pd Pd Pd Pd Pd Pd Pd Pd Pd Pd Pd Pd Pd Pd Pd Pd Pd Pd Pd Pd Pd Pd Pd Pd Pd Pd Pd Pd Pd Pd Pd Pd Pd Pd Pd Pd Pd", "substrate_atoms": 60, "positions_from_the_learned_potential_A": [[-2.89, 2.89, 7.09], [-5.82, 4.06, 9.17], [-2.86, 0.57, 8.5], [-5.86, 0.08, 8.54], [-2.92, 5.96, 10.65], [-2.91, 1.71, 11.03], [-5.83, 0.0, 12.88], [-2.91, 4.12, 12.88], [-5.83, 4.12, 12.88], [-2.91, 2.06, 14.94], [-2.91, 6.18, 14.94], [-5.83, 4.12, 16.99], [-2.91, 0.0, 16.99], [-5.83, 0.0, 16.99], [-2.91, 6.18, 19.05], [-2.91, 2.06, 19.05], [-5.83, 0.0, 21.11], [-2.91, 4.12, 21.11], [-5.83, 4.12, 21.11], [-2.91, 2.06, 23.17], [-2.91, 6.18, 23.17], [-5.83, 4.12, 25.23], [-2.91, 0.0, 25.23], [-5.83, 0.0, 25.23], [-2.92, 6.21, 27.39], [-2.86, 2.14, 27.27], [-5.68, 0.34, 28.66], [-3.75, 4.36, 31.49], [-6.58, 5.61, 30.48], [-2.8, 8.19, 30.94], [-8.72, 2.89, 7.09], [-11.64, 4.06, 9.17], [-8.69, 0.57, 8.5], [-0.03, 0.08, 8.54], [-8.74, 5.96, 10.65], [-8.73, 1.71, 11.03], [0.0, 0.0, 12.88], [-8.74, 4.12, 12.88], [0.0, 4.12, 12.88], [-8.74, 2.06, 14.94], [-8.74, 6.18, 14.94], [0.0, 4.12, 16.99], [-8.74, 0.0, 16.99], [0.0, 0.0, 16.99], [-8.74, 6.18, 19.05], [-8.74, 2.06, 19.05], [0.0, 0.0, 21.11], [-8.74, 4.12, 21.11], [0.0, 4.12, 21.11], [-8.74, 2.06, 23.17], [-8.74, 6.18, 23.17], [0.0, 4.12, 25.23], [-8.74, 0.0, 25.23], [0.0, 0.0, 25.23], [-8.79, 6.23, 27.34], [-8.72, 2.16, 27.22], [-11.53, 8.18, 28.73], [-9.66, 6.47, 31.51], [-0.26, 3.21, 30.42], [-8.01, 1.83, 31.01], [-4.77, 6.83, 43.31], [-5.42, 0.88, 42.03], [-4.78, 6.83, 40.62], [-5.43, 0.88, 39.24], [-4.78, 6.83, 37.89], [-5.43, 0.87, 36.5], [-4.77, 6.84, 35.12], [-5.45, 0.85, 33.68], [-4.78, 6.7, 32.23], [-7.36, 7.74, 43.31], [-8.01, 1.79, 42.03], [-7.36, 7.74, 40.62], [-8.02, 1.79, 39.24], [-7.37, 7.74, 37.89], [-8.02, 1.79, 36.48], [-7.36, 7.76, 35.12], [-7.98, 1.81, 33.71], [-7.43, 7.62, 32.22], [-6.07, 3.17, 43.31], [-6.72, 5.46, 42.03], [-6.07, 3.17, 40.62], [-6.72, 5.46, 39.24], [-6.08, 3.17, 37.89], [-6.72, 5.46, 36.51], [-6.07, 3.15, 35.12], [-6.7, 5.48, 33.8], [-5.97, 3.28, 32.2], [-9.95, 0.42, 43.31], [-10.6, 2.71, 42.03], [-9.95, 0.42, 40.62], [-10.61, 2.71, 39.24], [-9.96, 0.42, 37.89], [-10.61, 2.71, 36.51], [-9.96, 0.44, 35.13], [-10.58, 2.74, 33.74], [-9.99, 0.46, 32.3], [-8.66, 4.08, 43.31], [-9.3, 6.37, 42.03], [-8.66, 4.08, 40.62], [-9.31, 6.37, 39.24], [-8.66, 4.08, 37.89], [-9.31, 6.38, 36.55], [-8.66, 4.07, 35.13], [-9.31, 6.35, 33.86], [-8.63, 4.26, 32.22], [-0.89, 1.34, 43.31], [-1.54, 3.62, 42.03], [-0.89, 1.34, 40.62], [-1.54, 3.62, 39.24], [-0.9, 1.34, 37.89], [-1.54, 3.62, 36.51], [-0.88, 1.34, 35.1], [-1.56, 3.64, 33.75], [-0.84, 1.41, 32.29], [-11.25, 5.0, 43.31], [-0.24, 7.29, 42.03], [-11.25, 5.0, 40.62], [-0.25, 7.29, 39.24], [-11.25, 5.0, 37.89], [-0.24, 7.29, 36.49], [-11.26, 5.01, 35.14], [-0.21, 7.31, 33.67], [-11.31, 4.94, 32.3], [-3.48, 2.25, 43.31], [-4.13, 4.54, 42.03], [-3.48, 2.25, 40.62], [-4.13, 4.54, 39.24], [-3.49, 2.25, 37.89], [-4.13, 4.54, 36.54], [-3.49, 2.22, 35.15], [-4.14, 4.5, 33.85], [-3.48, 2.16, 32.35], [-2.18, 5.91, 43.31], [-2.83, 8.2, 42.03], [-2.19, 5.91, 40.62], [-2.84, 8.2, 39.24], [-2.19, 5.91, 37.89], [-2.83, 8.19, 36.5], [-2.17, 5.91, 35.13], [-2.83, 8.16, 33.76], [-2.13, 5.92, 32.29]], "relaxed_positions_A": [[-2.89, 2.89, 7.09], [-5.82, 4.06, 9.17], [-2.86, 0.57, 8.5], [-5.86, 0.08, 8.54], [-2.92, 5.96, 10.65], [-2.91, 1.71, 11.03], [-5.83, 0.0, 12.88], [-2.91, 4.12, 12.88], [-5.83, 4.12, 12.88], [-2.91, 2.06, 14.94], [-2.91, 6.18, 14.94], [-5.83, 4.12, 16.99], [-2.91, 0.0, 16.99], [-5.83, 0.0, 16.99], [-2.91, 6.18, 19.05], [-2.91, 2.06, 19.05], [-5.83, 0.0, 21.11], [-2.91, 4.12, 21.11], [-5.83, 4.12, 21.11], [-2.91, 2.06, 23.17], [-2.91, 6.18, 23.17], [-5.83, 4.12, 25.23], [-2.91, 0.0, 25.23], [-5.83, 0.0, 25.23], [-2.93, 6.23, 27.46], [-2.81, 2.14, 27.33], [-5.67, 0.41, 28.64], [-3.76, 4.34, 31.42], [-6.42, 5.62, 30.37], [-2.78, 8.18, 30.98], [-8.72, 2.89, 7.09], [-11.64, 4.06, 9.17], [-8.69, 0.57, 8.5], [-0.03, 0.08, 8.54], [-8.74, 5.96, 10.65], [-8.73, 1.71, 11.03], [0.0, 0.0, 12.88], [-8.74, 4.12, 12.88], [0.0, 4.12, 12.88], [-8.74, 2.06, 14.94], [-8.74, 6.18, 14.94], [0.0, 4.12, 16.99], [-8.74, 0.0, 16.99], [0.0, 0.0, 16.99], [-8.74, 6.18, 19.05], [-8.74, 2.06, 19.05], [0.0, 0.0, 21.11], [-8.74, 4.12, 21.11], [0.0, 4.12, 21.11], [-8.74, 2.06, 23.17], [-8.74, 6.18, 23.17], [0.0, 4.12, 25.23], [-8.74, 0.0, 25.23], [0.0, 0.0, 25.23], [-8.76, 6.26, 27.45], [-8.73, 2.16, 27.27], [-11.55, 8.21, 28.69], [-9.59, 6.43, 31.44], [-0.27, 3.25, 30.42], [-8.02, 1.85, 31.02], [-4.78, 6.82, 43.31], [-5.43, 0.87, 42.03], [-4.78, 6.82, 40.62], [-5.43, 0.87, 39.24], [-4.79, 6.82, 37.89], [-5.44, 0.87, 36.49], [-4.79, 6.82, 35.12], [-5.46, 0.84, 33.68], [-4.8, 6.72, 32.24], [-7.37, 7.74, 43.31], [-8.01, 1.79, 42.03], [-7.37, 7.74, 40.62], [-8.02, 1.79, 39.24], [-7.37, 7.74, 37.89], [-8.02, 1.79, 36.46], [-7.37, 7.75, 35.11], [-8.0, 1.8, 33.72], [-7.42, 7.6, 32.17], [-6.07, 3.16, 43.31], [-6.72, 5.45, 42.03], [-6.07, 3.16, 40.62], [-6.73, 5.45, 39.24], [-6.08, 3.16, 37.89], [-6.73, 5.45, 36.5], [-6.08, 3.15, 35.11], [-6.71, 5.47, 33.77], [-5.99, 3.26, 32.23], [-9.96, 0.41, 43.31], [-10.6, 2.7, 42.03], [-9.96, 0.42, 40.62], [-10.61, 2.7, 39.24], [-9.96, 0.41, 37.89], [-10.62, 2.7, 36.49], [-9.97, 0.42, 35.12], [-10.61, 2.71, 33.72], [-9.99, 0.41, 32.27], [-8.66, 4.08, 43.31], [-9.31, 6.37, 42.03], [-8.66, 4.08, 40.62], [-9.32, 6.37, 39.24], [-8.67, 4.08, 37.89], [-9.32, 6.37, 36.53], [-8.68, 4.08, 35.12], [-9.32, 6.36, 33.83], [-8.67, 4.22, 32.27], [-0.89, 1.33, 43.31], [-1.54, 3.62, 42.03], [-0.9, 1.33, 40.62], [-1.55, 3.62, 39.24], [-0.9, 1.33, 37.89], [-1.56, 3.61, 36.49], [-0.9, 1.34, 35.09], [-1.56, 3.63, 33.73], [-0.83, 1.4, 32.26], [-11.25, 4.99, 43.31], [-0.25, 7.28, 42.03], [-11.25, 4.99, 40.62], [-0.25, 7.28, 39.24], [-11.26, 4.99, 37.89], [-0.25, 7.29, 36.47], [-11.28, 5.0, 35.12], [-0.24, 7.31, 33.65], [-11.3, 4.97, 32.3], [-3.48, 2.25, 43.31], [-4.13, 4.53, 42.03], [-3.49, 2.25, 40.62], [-4.14, 4.53, 39.24], [-3.49, 2.24, 37.89], [-4.14, 4.54, 36.52], [-3.5, 2.22, 35.14], [-4.14, 4.5, 33.8], [-3.49, 2.17, 32.35], [-2.19, 5.91, 43.31], [-2.84, 8.2, 42.03], [-2.19, 5.91, 40.62], [-2.84, 8.2, 39.24], [-2.2, 5.91, 37.89], [-2.83, 8.19, 36.48], [-2.18, 5.91, 35.13], [-2.84, 8.16, 33.76], [-2.14, 5.88, 32.29]], "largest_force_eV_per_A": 0.054}, "notes_on_the_results": {"warnings": ["RbGeI₃'s bare levels, and so the dipole, are those of its partly filled plane, and may be far from a real surface's. So may the line-up, where the crystals hardly bond.", "The Fermi level has reached r²SCAN's own valence band, whose carriers hold it back, so the barriers are less sure. The edges are read just behind the relaxed atoms.", "A negative barrier's size isn't reliable, since the edges were corrected after the charge had settled, and the k-mesh misses the band's extremum. It means that there is little or no barrier, and that the other is about the gap.", "The joined cell has rearranged, moving an atom of I in RbGeI₃ by 4.0 Å, and another search could end elsewhere.", "The crystals have begun to react or mix, and the values include that. These atoms have lost at least half of their shortest bonds to their own crystal, and are bonded to the other: 2 Ge of RbGeI₃ (from I to Pd) and 3 I of RbGeI₃ (from Ge to Pd).", "In the joined cell, through much of the slab of RbGeI₃, some distances between neighbours have changed by about 0.4 Å beyond any strain, so it may no longer have the structure that is named."]}, "run_times": ["structure search with the learned potential PET-MAD and D3 (141 atoms): 463 s on 16 vCPUs (AMD EPYC).", "r²SCAN+rVV10 potentials and edges of a bulk crystal in our DFT code (5 atoms): 12 s on 16 vCPUs (Intel Xeon).", "HSE06 band edges of a bulk crystal in our DFT code (5 atoms): 18 s on 16 vCPUs (AMD EPYC).", "r²SCAN+rVV10 relaxation of a slab in our DFT code, 3 runs (60 to 141 atoms): 80 to 1,318 s each on 16 vCPUs (AMD EPYC).", "r²SCAN+rVV10 single point of a slab in our DFT code (141 atoms): 295 s on 60 vCPUs (Intel Xeon).", "r²SCAN+rVV10 single point of a slab in our DFT code, 2 runs (60 to 81 atoms): 88 to 213 s each on 16 vCPUs (AMD EPYC, Intel Xeon)."]}